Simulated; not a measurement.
{"series": "Paramagnetic pairs with Ga on a site of In in bixbyite In₂O₃, at the charge 0", "what_changes": "its partner (a small v is a vacancy)", "about": "These values are gathered from the members' own records, and the series may have further members that aren't given here. A pair of members is compared in the methods that have both. The methods disagree on it if two put it in opposite orders, each by more than any stated margin, and it's otherwise too close to tell if one is within that margin. Signs are counted likewise. A percentage is null where the mean size is within the margin. Agreement between methods doesn't show that they're right.", "quantities": [{"quantity": "the principal hyperfine coupling of ¹¹⁵In, for the shell and along the axis where it's largest in HSE06, in MHz", "methods_and_checks": ["These are calculated by DFT in VASP, in HSE06, a dielectric-dependent PBE0, r²SCAN and PBEsol, all at HSE06's static structure, with no spin–orbit coupling. Even in the hybrids, a small isotropic part can be off by tens of per cent or more for that reason, as each record's tests on radicals show. Each cell has one k-point. For the same spin density a coupling goes as 1/S. Against measured couplings, HSE06's median error in size was 7% for nuclei other than transition-metal guests' own, which passed our check, and 39% for those, which missed it: d³ and d⁵ ions were too small, and the d⁷ and d⁸ ions of Co, Ni and Cu too large."], "members": [{"member": "F_i, S = 1/2", "note": "on site 1 of In's 2 kinds (6 O at a mean 2.18 Å in the crystal)", "HSE06": -54.2, "DD-PBE0": -53.3, "r²SCAN": -57.6, "PBEsol": -68.2}, {"member": "Mg_In, S = 1/2", "note": "on site 1 of In's 2 kinds (6 O at a mean 2.18 Å in the crystal) and site 2 of In's 2 kinds (6 O at a mean 2.19 Å in the crystal); perhaps not the lowest state", "HSE06": -199.0, "DD-PBE0": -195.0, "r²SCAN": -190.0, "PBEsol": -121.0}, {"member": "N_O, S = 1/2", "note": "on site 2 of In's 2 kinds (6 O at a mean 2.19 Å in the crystal)", "HSE06": -213.0, "DD-PBE0": -211.0, "r²SCAN": -237.0, "PBEsol": -161.0}, {"member": "Zn_In, S = 1/2", "note": "on site 1 of In's 2 kinds (6 O at a mean 2.18 Å in the crystal) and site 2 of In's 2 kinds (6 O at a mean 2.19 Å in the crystal); perhaps not the lowest state", "HSE06": -110.0, "DD-PBE0": -109.0, "r²SCAN": -113.0, "PBEsol": -105.0}, {"member": "v_In, S = 1/2", "note": "on site 2 of In's 2 kinds (6 O at a mean 2.19 Å in the crystal) and site 2 of In's 2 kinds (6 O at a mean 2.19 Å in the crystal)", "HSE06": -33.4, "DD-PBE0": -32.9, "r²SCAN": -39.7, "PBEsol": -37.8}], "agreement": {"margin": 1.0, "all methods": {"on_each_member's_sign": {"agree": 5, "disagree": 0}, "on_each_pair's_order": {"agree": 10, "disagree": 0}}, "DD-PBE0 against HSE06": {"on_each_member's_sign": {"agree": 5, "disagree": 0}, "on_each_pair's_order": {"agree": 10, "disagree": 0}, "mean_difference": 1.68, "mean_absolute_difference_as_percent_of_the_mean_size": 1.4, "mean_absolute_difference_in_changes_between_members_as_percent_of_their_mean_size": 1.6}, "r²SCAN against HSE06": {"on_each_member's_sign": {"agree": 5, "disagree": 0}, "on_each_pair's_order": {"agree": 10, "disagree": 0}, "mean_difference": -5.54, "mean_absolute_difference_as_percent_of_the_mean_size": 7.5, "mean_absolute_difference_in_changes_between_members_as_percent_of_their_mean_size": 13.8}, "PBEsol against HSE06": {"on_each_member's_sign": {"agree": 5, "disagree": 0}, "on_each_pair's_order": {"agree": 10, "disagree": 0}, "mean_difference": 23.3, "mean_absolute_difference_as_percent_of_the_mean_size": 25.2, "mean_absolute_difference_in_changes_between_members_as_percent_of_their_mean_size": 47.7}}}, {"quantity": "the principal hyperfine coupling of ¹⁷O, for the shell and along the axis where it's largest in HSE06, in MHz", "methods_and_checks": ["These are calculated by DFT in VASP, in HSE06, a dielectric-dependent PBE0, r²SCAN and PBEsol, all at HSE06's static structure, with no spin–orbit coupling. Even in the hybrids, a small isotropic part can be off by tens of per cent or more for that reason, as each record's tests on radicals show. Each cell has one k-point. For the same spin density a coupling goes as 1/S. Against measured couplings, HSE06's median error in size was 7% for nuclei other than transition-metal guests' own, which passed our check, and 39% for those, which missed it: d³ and d⁵ ions were too small, and the d⁷ and d⁸ ions of Co, Ni and Cu too large."], "members": [{"member": "F_i, S = 1/2", "note": "on site 1 of In's 2 kinds (6 O at a mean 2.18 Å in the crystal)", "HSE06": -309.0, "DD-PBE0": -306.0, "r²SCAN": -341.0, "PBEsol": -231.0}, {"member": "Mg_In, S = 1/2", "note": "on site 1 of In's 2 kinds (6 O at a mean 2.18 Å in the crystal) and site 2 of In's 2 kinds (6 O at a mean 2.19 Å in the crystal); perhaps not the lowest state", "HSE06": -279.0, "DD-PBE0": -275.0, "r²SCAN": -291.0, "PBEsol": -190.0}, {"member": "N_O, S = 1/2", "note": "on site 2 of In's 2 kinds (6 O at a mean 2.19 Å in the crystal)", "HSE06": -49.6, "DD-PBE0": -49.4, "r²SCAN": -53.0, "PBEsol": -50.2}, {"member": "Zn_In, S = 1/2", "note": "on site 1 of In's 2 kinds (6 O at a mean 2.18 Å in the crystal) and site 2 of In's 2 kinds (6 O at a mean 2.19 Å in the crystal); perhaps not the lowest state", "HSE06": -299.0, "DD-PBE0": -295.0, "r²SCAN": -313.0, "PBEsol": -196.0}, {"member": "v_In, S = 1/2", "note": "on site 2 of In's 2 kinds (6 O at a mean 2.19 Å in the crystal) and site 2 of In's 2 kinds (6 O at a mean 2.19 Å in the crystal)", "HSE06": -226.0, "DD-PBE0": -223.0, "r²SCAN": -243.0, "PBEsol": -181.0}], "agreement": {"margin": 1.0, "all methods": {"on_each_member's_sign": {"agree": 5, "disagree": 0}, "on_each_pair's_order": {"agree": 10, "disagree": 0}}, "DD-PBE0 against HSE06": {"on_each_member's_sign": {"agree": 5, "disagree": 0}, "on_each_pair's_order": {"agree": 10, "disagree": 0}, "mean_difference": 2.84, "mean_absolute_difference_as_percent_of_the_mean_size": 1.2, "mean_absolute_difference_in_changes_between_members_as_percent_of_their_mean_size": 1.5}, "r²SCAN against HSE06": {"on_each_member's_sign": {"agree": 5, "disagree": 0}, "on_each_pair's_order": {"agree": 10, "disagree": 0}, "mean_difference": -15.7, "mean_absolute_difference_as_percent_of_the_mean_size": 6.7, "mean_absolute_difference_in_changes_between_members_as_percent_of_their_mean_size": 10.5}, "PBEsol against HSE06": {"on_each_member's_sign": {"agree": 5, "disagree": 0}, "on_each_pair's_order": {"agree": 10, "disagree": 0}, "mean_difference": 62.9, "mean_absolute_difference_as_percent_of_the_mean_size": 27.1, "mean_absolute_difference_in_changes_between_members_as_percent_of_their_mean_size": 42.4}}}]}